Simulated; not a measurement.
{"formula": "ZrNiGe", "space_group": "F-43m", "property": "Seebeck coefficient against doping and temperature", "of": {"carriers": "electrons"}, "method": {"name": "Boltzmann equation at a constant relaxation time, on r²SCAN's bands with spin–orbit coupling", "program": "The DFT code and BoltzTraP2 26.3.1", "known_error": "In our tests on 18 doped crystals with gaps under 1 eV in r²SCAN, it missed 76 measured coefficients by 24 μV/K in the median, and nine in ten by under 100."}, "notes": ["BoltzTraP2 interpolated the bands from 176 k-points that symmetry leaves distinct, and misses further points near the edges by about 2 meV.", "In an intermetallic compound of a transition metal, HSE06 can make the gap far too wide.", "Each mass is that of one parabolic band with as many electrons and the same conductivity or Seebeck coefficient. Those are of the electrons alone, and count the undoped crystal's own among them.", "While one sign of carrier conducts, the coefficient depends on how the relaxation time changes with energy, and not on its length. The second set of values has scattering in proportion to the density of states, which in doped crystals missed measurements by more, nearly always falling short, and sometimes had the wrong sign.", "Doping only moves the Fermi level in the static crystal's bands, which is crude at 10²¹ per cm³. Phonon drag and polarons are left out, and whether the crystal can be so doped or so heated isn't calculated.", "The remaining notes are on the crystal's structure and ground state.", "In an intermetallic compound, boride, carbide or silicide of a transition metal, the gap in r²SCAN can be too wide as well as too narrow."], "caution": "Some of these results are doubtful; see the notes after them.", "values": {"net_doping_per_cm3": [1e+18, 1e+19, 1e+20, 1e+21], "seebeck_coefficient_microvolt_per_K": {"300 K": [-587, -389, -199, -58], "600 K": [-657, -474, -279, -107], "900 K": [-206, -463, -327, -145]}, "seebeck_coefficient_with_scattering_by_density_of_states_microvolt_per_K": {"300 K": [-543, -346, -162, -39], "600 K": [-621, -433, -239, -77], "900 K": [-325, -446, -286, -109]}, "conductivity_over_relaxation_time_1e18_per_ohm_m_s": {"300 K": [0.041, 0.41, 4.1, 40], "600 K": [0.041, 0.4, 4.0, 39], "900 K": [0.19, 0.44, 4.0, 39]}, "undoped_seebeck_coefficient_microvolt_per_K": {"600 K": -118, "900 K": -114}, "undoped_seebeck_coefficient_with_scattering_by_density_of_states_microvolt_per_K": {"600 K": -301, "900 K": -262}, "undoped_conductivity_over_relaxation_time_1e18_per_ohm_m_s": {"600 K": 0.0075, "900 K": 0.18}, "undoped_carriers_of_each_sign_per_cm3": {"600 K": 1.1e+17, "900 K": 2.8e+18}, "fermi_level_above_the_conduction_band_bottom_eV": {"300 K": [-0.11, -0.05, 0.02, 0.17], "600 K": [-0.28, -0.16, -0.03, 0.16], "900 K": [-0.37, -0.28, -0.1, 0.14]}, "conductivity_mass_in_electron_masses": {"300 K": [0.69, 0.69, 0.69, 0.71], "600 K": [0.7, 0.7, 0.7, 0.72], "900 K": [0.71, 0.71, 0.71, 0.73]}, "seebeck_mass_in_electron_masses": {"300 K": [2.1, 2.1, 2.0, 2.0], "600 K": [2.0, 2.0, 2.0, 1.9], "900 K": [2.0, 2.0, 2.0, 1.9]}, "highest_power_factor_over_relaxation_time_1e10_W_per_m_K2_s": {"300 K": 18, "600 K": 47, "900 K": 81}, "doping_at_that_power_factor_per_cm3": {"300 K": 2e+20, "600 K": 6e+20, "900 K": 1e+21}, "seebeck_coefficient_at_that_power_factor_microvolt_per_K": {"300 K": -137, "600 K": -139, "900 K": -145}, "gap_of_these_bands_eV": 0.81}, "structure": {"cell": {"a": 5.856}, "sites": [["Zr", "4a", 0, 0, 0], ["Ni", "4c", 0.25, 0.25, 0.25], ["Ge", "4b", 0.5, 0.5, 0.5]], "relaxed_in": "r²SCAN", "starting_structure": "a guess, made by putting other elements into another crystal's structure, and relaxing or resizing it with learned potentials"}, "ground_state": {"method": "r²SCAN", "program": "dft", "energy_above_hull_meV_per_atom": 0, "magnetic_order": "none"}, "notes_on_the_results": {"notes": ["The undoped crystal's own electrons and holes change the coefficient by 10 μV/K or more up to 10¹⁸ per cm³ at 600 K and up to 10¹⁹ at 900 K, and the second set's often at heavier doping and lower temperature too. Those values hang on the gap, and on giving electrons and holes the same relaxation time. HSE06 gives these bands a gap of 0.82 eV.", "The bands have a gap of 0.81 eV, against a gap of 0.82 eV without spin–orbit coupling.", "Within 0.3 eV of their bottom, the conduction bands have minima at X (3 valleys). Valleys with a barrier of under 15 meV between them count as one.", "The undoped values hang on the gap, and the coefficient above all on the assumption that electrons and holes have the same relaxation time. At 300 K the gap is too wide for the sums to give them.", "The highest power factor is sought among the dopings of 10¹⁷ to 10²¹ per cm³ that give the coefficient the carriers' own sign, and leave the Fermi level within 0.5 eV of the gap. At 900 K it is still rising at one of those limits."]}, "run_times": {"this_property": ["r²SCAN+SOC single point with band energies, 3 runs (3 atoms, 7×7×7 k-mesh): from 12 s (bands at 35 k-points) to 17 s (bands at 83 k-points) on 4 vCPUs (Intel Xeon), summing to 43 s.", "BoltzTraP2, band interpolation and Boltzmann transport (3 atoms, 8 bands, 176 irreducible k-points): 10 s on 4 vCPUs (AMD EPYC).", "BoltzTraP2, band interpolation and search for valleys (3 atoms, 8 bands, 176 irreducible k-points): 6 s on 4 vCPUs (AMD EPYC).", "Together these used 3.9 vCPU-minutes."]}}